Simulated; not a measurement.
{"formula": "Cu3SnP7", "space_group": "P2_1/m", "property": "band gap", "method": {"name": "HSE06, without phonons or spin–orbit coupling, but for the values that name the coupling", "program": "dft", "known_error": "In our tests on 80 compounds of Cu or Ag, HSE06 missed the measured gap by 0.35 eV on average, and was usually too narrow."}, "notes": ["HSE06's band edges were sought on its k-mesh, at points where the ground state's bands lie at or near their edges, and where its own levels pointed to a narrower gap. So a place that symmetry doesn't fix is usually taken from those bands, and is only rough.", "The change that spin–orbit coupling makes to the gap is from HSE06 made self-consistent with it.", "Coordinates of k are in the reciprocal axes of the conventional cell."], "values": {"band_gap_eV": 1.15, "gap_type": "indirect", "valence_top_at": "near k = (0.33, 0, −0.52)", "conduction_bottom_at": "zone-boundary point k = (0.5, 0, −0.5)", "least_direct_gap_eV": 1.23, "least_direct_gap_at": "near k = (0.39, 0, −0.52)", "band_gap_with_spin_orbit_eV": 1.14, "least_direct_gap_with_spin_orbit_eV": 1.23}, "structure": {"cell": {"a": 6.202, "b": 10.752, "c": 6.148, "beta": 108.74}, "sites": [["Cu", "2e", 0.1811, 0.25, 0.3898], ["Cu", "4f", 0.1888, 0.0935, 0.8153], ["Sn", "2e", 0.5269, 0.25, 0.7888], ["P", "2e", 0.7982, 0.25, 0.2239], ["P", "4f", 0.1961, 0.5882, 0.299], ["P", "4f", 0.3, 0.0942, 0.2075], ["P", "4f", 0.3277, 0.5744, 0.6739]], "relaxed_in": "r²SCAN", "starting_structure": "a guess, made by putting other elements into another crystal's structure, and relaxing or resizing it with learned potentials"}, "ground_state": {"method": "r²SCAN", "program": "dft", "energy_above_hull_meV_per_atom": 18, "band_gap_eV": 0.69, "band_gap_with_spin_orbit_eV": 0.69, "magnetic_order": "none"}, "notes_on_the_results": {"notes": ["At their nearest, the two edges' k-points lie 0.19 Å⁻¹ apart."]}, "run_times": {"this_property": ["HSE06 single point with band energies (22 atoms, 48 k-points, bands at 9 k-points): 47 s on 32 vCPUs (Intel Xeon).", "HSE06 single point with band energies (22 atoms, 12 k-points, bands at 3 k-points): 13 s on 16 vCPUs (AMD EPYC).", "HSE06+SOC single point with band energies (22 atoms, 12 k-points, bands at 3 k-points): 1.9 min on 32 vCPUs (Intel Xeon).", "Together these used 89 vCPU-minutes."]}}